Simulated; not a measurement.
{"property": "how strain changes a point defect's energies", "host": "In0.5Ga0.5As ordered in (001) planes", "formula": "InGaAs2", "defect": "Re on a site of Ga", "symbol": "Re_Ga", "method": "Plane-wave PAW DFT, in a supercell of 256 sites with one k-point away from Γ, Gaussian smearing of 0.01 eV and no symmetry, at 0 K and without vibrations, dispersion or spin–orbit coupling. Each charge starts from its own lowest site, structure and spin, which a search of many sites, rebonded shapes and random moves had found in r²SCAN and HSE06, without strain. HSE06 relaxed the atoms to 0.005 eV/Å without strain, and to 0.01 at each strain of the series. DD-r²SCAN and r²SCAN each moved the atoms again, without strain. Each method has its own lattice and elastic constants, and its cutoff's middle is 390 eV in HSE06, 450 eV in DD-r²SCAN and 450 eV in r²SCAN. DD-r²SCAN is a dielectric-dependent global hybrid on r²SCAN, whose 8.0% of exact exchange is the inverse of r²SCAN's optical permittivity. Each relaxed cell was searched for lower electronic states, with an open shell's net spin held. A strained one starts from the unstrained structure and magnetic order, so another form may come lower under strain. Dipoles come from the stress less the perfect supercell's, averaged over the defect's own symmetry. Charged formation energies have Kumagai and Oba's correction, with r²SCAN's static permittivity and its slope in the strain. Their dipoles take the band edge's own slope, in place of the program's estimated offset.", "known_error": "Against measurements, and as a share of their mean size, HSE06 missed the volumes of 12 dopants in Si, Ge, GaAs and diamond by 20% on average, the pressure shifts of 16 levels in Si, Ge, GaAs and InP by 19%, and the traceless dipoles of 6 defects in Si and diamond by 26%, with every clear sign right. Most of those levels' shifts are largely the band's own. No other host was checked, and so no oxide or nitride.", "definitions": "Strain and stress are positive in tension. The conventional cell's a lies along x and its b in the plane of x and y, and tensors are listed as xx, yy, zz, yz, xz and xy. The elastic dipole is minus the formation energy's slope in the strain, with the atoms' chemical potentials fixed. The relaxation volume is that energy's slope in the pressure, where 1 Å³ is 6.24 meV/GPa. It's the crystal's change of volume at a fixed number of sites. An atom's listed neighbours are only its nearest, and may leave out bonds that are over about a tenth longer. This ordered cell's [1 0 0] is zinc blende's [1 1 0]. A charged defect's values depend on where its electrons go, and have the Fermi level tied to the valence band's top unless they name the conduction band. Where a strain splits either edge, dipoles and slopes take its mean, while the series takes the highest valence state and the lowest conduction one. Under biaxial strain the crystal is a film on the named plane with a free face, and under uniaxial stress a bar along the named direction with free sides, both by linear elasticity. The values hold only for the printed form and its copies under the host's symmetry. Any form on an unlike site or along an unlike bond wasn't strained, though it can lie close in energy and have slopes of the other sign.", "notes": [], "host_crystal": {"space_group": "P-4m2", "a_b_c_Å": {"HSE06": [4.16, 4.16, 5.926], "DD-r²SCAN": [4.144, 4.144, 5.91], "r²SCAN": [4.153, 4.153, 5.922]}, "volume_per_atom_Å3": {"HSE06": 25.64, "DD-r²SCAN": 25.38, "r²SCAN": 25.54}, "bulk_modulus_GPa": {"HSE06": 64, "DD-r²SCAN": 66, "r²SCAN": 64}, "elastic_constants_in_HSE06_GPa": {"C11": 119, "C12": 24, "C13": 47, "C33": 100, "C44": 47, "C66": 25}, "band_gap_eV": {"HSE06": 0.61, "DD-r²SCAN": 0.67, "r²SCAN": 0.3}, "gap_under_pressure_meV_per_GPa": {"HSE06": 103.9, "DD-r²SCAN": 99.5, "r²SCAN": 96.0}, "dipole_to_add_per_unit_charge_for_the_conduction_band_in_HSE06_eV": [5.9, 5.9, 8.3, 0.0, 0.0, 0.0]}, "states": [{"charge": 1, "net_spin_μB": 1, "structure_in_HSE06": {"point_group_within_0.04_Å": "-42m", "in_words": "One Re has 4 As at 2.41 Å, and lies on a site of Ga, which in the perfect crystal has 4 neighbours at a mean 2.49 Å. The largest moments, in μB, are 0.67 on Re.", "nearest_atoms_Å": ["Re 0.00 0.00 0.00", "As 2.02 0.00 -1.32", "As 0.00 -2.02 1.32", "As -2.02 0.00 -1.32", "As 0.00 2.02 1.32"]}, "Bader_charges_and_volumes_in_HSE06": "Re +0.46 e and 23.4 Å³; the perfect host's As -0.83 e and 31.3 Å³; the perfect host's Ga +0.83 e and 17.1 Å³; the perfect host's In +0.84 e and 22.9 Å³", "elastic_dipole_eV": {"HSE06": [0.8, 0.8, -1.5, 0.0, 0.0, 0.0], "DD-r²SCAN": [1.1, 1.1, -1.2, 0.0, 0.0, 0.0], "r²SCAN": [1.1, 1.1, -1.0, 0.0, 0.0, 0.0]}, "relaxation_volume_Å3": {"HSE06": 0.2, "DD-r²SCAN": 0.8, "r²SCAN": 1.0}, "relaxation_volume_with_the_Fermi_level_at_the_conduction_band_Å3": {"HSE06": 16.9, "DD-r²SCAN": 16.8, "r²SCAN": 16.4}, "slopes_of_the_formation_energy": {"meV_per_%_of_biaxial_strain": {"(0 0 1)": {"HSE06": -30, "DD-r²SCAN": -34, "r²SCAN": -31}}, "meV_per_%_of_strain_under_uniaxial_stress": {"[1 0 0]": {"HSE06": -15, "DD-r²SCAN": -17, "r²SCAN": -15}}}}, {"charge": 0, "net_spin_μB": 0, "structure_in_HSE06": {"point_group_within_0.04_Å": "-42m", "in_words": "One Re has 4 As at 2.41 Å, and lies on a site of Ga, which in the perfect crystal has 4 neighbours at a mean 2.49 Å.", "nearest_atoms_Å": ["Re 0.00 0.00 0.00", "As 2.01 0.00 -1.33", "As 0.00 -2.01 1.33", "As -2.01 0.00 -1.33", "As 0.00 2.01 1.33"]}, "Bader_charges_and_volumes_in_HSE06": "Re +0.41 e and 23.5 Å³", "elastic_dipole_eV": {"HSE06": [-0.9, -0.9, -0.8, 0.0, 0.0, 0.0], "DD-r²SCAN": [-0.7, -0.7, -0.5, 0.0, 0.0, 0.0], "r²SCAN": [-0.7, -0.7, -0.3, 0.0, 0.0, 0.0]}, "relaxation_volume_Å3": {"HSE06": -2.2, "DD-r²SCAN": -1.5, "r²SCAN": -1.4}, "slopes_of_the_formation_energy": {"meV_per_%_of_biaxial_strain": {"(0 0 1)": {"HSE06": 11, "DD-r²SCAN": 9, "r²SCAN": 10}}, "meV_per_%_of_strain_under_uniaxial_stress": {"[1 0 0]": {"HSE06": 6, "DD-r²SCAN": 5, "r²SCAN": 5}}}}], "levels": [{"transition": "(+1/0)", "notes": ["In r²SCAN it lies outside the gap."], "above_the_valence_band_eV": {"HSE06": 0.43, "DD-r²SCAN": 0.45, "r²SCAN": 0.31}, "growth_of_its_distance_from_the_valence_band_meV_per_GPa": {"HSE06": -15, "DD-r²SCAN": -15, "r²SCAN": -15}, "growth_of_its_distance_from_the_conduction_band_meV_per_GPa": {"HSE06": 119, "DD-r²SCAN": 114, "r²SCAN": 111}}], "agreement_of_the_methods": "Each of the defect's volumes and slopes has 3 methods. Of the 8 that aren't close to zero, they agree on every sign, and their range is a median 11% of the largest size. They agree on the order of the charges' volumes.", "series_in_HSE06": {"hydrostatic_pressure": {"volume_change_%": [-1.5, 0.0, 1.5], "pressure_GPa": [1.0, 0.0, -0.92], "band_gap_eV": [0.708, 0.608, 0.509], "charge_+1": {"change_in_formation_energy_meV": [2, 0, -1], "the_same_at_the_conduction_band_meV": [102, 0, -100], "mean_distance_from_Re_to_its_4_nearest_As_Å": [2.4, 2.406, 2.413]}, "charge_0": {"change_in_formation_energy_meV": [-13, 0, 14], "mean_distance_from_Re_to_its_4_nearest_As_Å": [2.404, 2.411, 2.418]}, "(+1/0)_above_the_valence_band_eV": [0.414, 0.429, 0.443]}, "biaxial_strain_on_(0 0 1)": {"strain_%": [-2.0, -1.0, 0.0, 1.0, 2.0], "stress_GPa": [-2.12, -1.02, 0.0, 0.96, 1.85], "volume_change_per_unit_strain": 1.05, "band_gap_eV": [0.675, 0.645, 0.608, 0.566, 0.484], "rise_of_the_valence_top_beyond_its_mean_slope_meV": [7, 2, 0, 1, 41], "what_spin–orbit_coupling_would_add_to_that_rise_meV": [1, 0, 0, 0, -10], "charge_+1": {"change_in_formation_energy_meV": [61, 30, 0, -30, -23], "the_same_at_the_conduction_band_meV": [128, 67, 0, -72, -147], "mean_distance_from_Re_to_its_4_nearest_As_Å": [2.393, 2.4, 2.406, 2.413, 2.42]}, "charge_0": {"change_in_formation_energy_meV": [-23, -11, 0, 12, 24], "mean_distance_from_Re_to_its_4_nearest_As_Å": [2.399, 2.405, 2.411, 2.417, 2.423]}, "(+1/0)_above_the_valence_band_eV": [0.345, 0.387, 0.429, 0.47, 0.475]}, "uniaxial_stress_along_[1 0 0]": {"strain_%": [-1.0, 0.0, 1.0], "stress_GPa": [-0.99, 0.0, 0.95], "volume_change_per_unit_strain": 0.52, "band_gap_eV": [0.587, 0.608, 0.552], "rise_of_the_valence_top_beyond_its_mean_slope_meV": [39, 0, 36], "what_spin–orbit_coupling_would_add_to_that_rise_meV": [-29, 0, -25], "charge_+1": {"change_in_formation_energy_meV": [53, 0, 20], "the_same_at_the_conduction_band_meV": [32, 0, -36], "mean_distance_from_Re_to_its_4_nearest_As_Å": [2.403, 2.406, 2.41]}, "charge_0": {"change_in_formation_energy_meV": [-6, 0, 6], "mean_distance_from_Re_to_its_4_nearest_As_Å": [2.408, 2.411, 2.414]}, "(+1/0)_above_the_valence_band_eV": [0.37, 0.429, 0.414]}}, "run_times": ["HSE06 relaxation and search for lower states of the perfect supercell, in the DFT code (256 atoms): 104 s on one H200.", "HSE06 relaxation and search for lower states, in the DFT code, 2 runs (256 atoms): 168 to 205 s each on one H100.", "HSE06 relaxations and searches for lower states under strain of the perfect supercell, in the DFT code, 3 runs (256 atoms): 194 to 353 s each on one H200.", "HSE06 relaxations and searches for lower states under strain, in the DFT code, 2 runs (256 atoms): 1,106 to 1,414 s each on one H100.", "DD-r²SCAN relaxation and search for lower states of the perfect supercell, in the DFT code (256 atoms): 133 s on one H200.", "DD-r²SCAN relaxation and search for lower states, in the DFT code, 2 runs (256 atoms): 176 to 294 s each on one H100.", "r²SCAN relaxation and search for lower states of the perfect supercell, in the DFT code (256 atoms): 312 s on 32 vCPUs (AMD EPYC).", "r²SCAN relaxation and search for lower states, in the DFT code, 2 runs (256 atoms): 912 to 1,408 s each on 32 vCPUs (AMD EPYC 9755)."]}